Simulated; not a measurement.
{"title": "Diffusion of Pd through V₂N, as an interstitial", "series": ["Guests in V₂N, between the sites", "Pd in conducting nitrides, between the sites"], "method": "Plane-wave PAW DFT in our DFT code, in a neutral periodic cell of the ideal crystal, of fixed size, at 0 K, with no zero-point energy or spin–orbit coupling. The learned potential PET-MAD-S 1.6 proposed starting structures, and gives none of the values. r²SCAN relaxed them with quicker settings: a 2×2×2 k-mesh, a smearing of 0.2 eV, coarser grids, larger cores for a host's late metals, and plane waves that fade out around 390 eV. r²SCAN's energies are single points at those structures, on a 6×6×6 mesh (interpolated from a coarser one) with that cutoff at 510 eV and a search for lower electronic and magnetic states, and are extrapolated from a smearing of 0.1 eV to none. PBEsol, RPBE and optB86b-vdW gave single points on the coarse mesh, with spin only where r²SCAN has moments and with those structures stretched to each one's own lattice, and take r²SCAN's correction for the mesh.", "search": "The potential found 19 forms and tried 69 paths between them. r²SCAN then made 19 relaxations, screened the saddles that could matter by single points, and made 7 climbing-image elastic bands, from bent starts. No saddle's vibrations were calculated. The search lets the guest push out a host atom that stays near, but adds no other defect to the ideal crystal. This is diffusion through the perfect lattice, while in a real film grain boundaries are often much faster.", "definitions": "The migration barrier is the highest saddle of the lowest path found on which the guest can travel without end, over the defect's lowest form. The highest saddle over the guest's own element is the solution energy plus the barrier. The guest comes from face-centred cubic Pd. A relaxation volume is by how much the defect would swell the crystal at a fixed shape (which the bulk modulus also assumes), and directions are on the conventional cell's three axes.", "known_errors": "Interstitials' barriers in compounds haven't been checked against measurements. In tests, a final mesh 1.6 times as dense moved 9 barriers by 0.01 eV on average (0.4% of their size, and 0.03 eV at most), and 21 vacancies' formation energies by 0.03 eV on average (1.4% of their size, and 0.13 eV at most). Cells of twice the size moved 14 barriers by 0.09 eV on average (3.0% of their size, and 0.39 eV at most), and 12 vacancies' formation energies by 0.07 eV on average (2.3% of their size, and 0.29 eV at most). VASP in our DFT code's place moved 7 barriers by 0.01 eV on average (0.3% of their size, and 0.02 eV at most), and 4 vacancies' formation energies by 0.01 eV on average (0.3% of their size, and 0.02 eV at most). The search can miss a lower path or form. Of 53 routes that a test searched again, twice as hard and with other potentials, 4 ended with a saddle or a resting form over 0.1 eV lower, and 2 with one that much higher, by up to 23% of the barrier. ", "host": {"name": "V₂N", "structure": "ε-Fe₂N type, a hexagonal metal with half its octahedral holes filled", "space_group": "P-31m (162)", "r²SCAN lattice constants, Å": [4.876, 4.876, 4.515], "r²SCAN bulk modulus, GPa": 287, "supercell": "108 sites, at least 10.75 Å from their images", "formation energy, eV per atom": {"r²SCAN": -1.1, "PBEsol": -1.12, "RPBE": -0.85, "optB86b-vdW": -1.1}, "r²SCAN mean Bader charges, e": {"V": 0.89, "N": -1.79}, "r²SCAN chemical potentials, in eV from the pure elements'": {"V-rich": {"V": 0.0, "N": -3.29}, "N-rich": {"V": -1.64, "N": 0.0}}}, "values": {"migration barrier, eV": {"r²SCAN": 1.89, "PBEsol": 1.76, "RPBE": 1.85, "optB86b-vdW": 1.71}, "solution energy, eV": {"r²SCAN": 5.08, "PBEsol": 5.19, "RPBE": 4.92, "optB86b-vdW": 4.97}, "highest saddle over the guest's own element, eV": {"r²SCAN": 6.97, "PBEsol": 6.95, "RPBE": 6.77, "optB86b-vdW": 6.68}, "directions": "That barrier is for travel within the (0 0 1) plane or any equivalent.", "migration barrier in all three dimensions, eV": {"r²SCAN": 3.07, "PBEsol": 3.19, "RPBE": 2.89, "optB86b-vdW": 3.02}, "agreement": "r²SCAN, PBEsol, RPBE and optB86b-vdW put the migration barrier from 1.71 to 1.89 eV, a spread of 10% of r²SCAN's value."}, "rates": {"about": "Each is log₁₀ of a rate in s⁻¹, as ν exp(−E/kT) with that functional's energy. ν is 4.1 THz, the frequency in a sine-shaped well of the limiting hop's r²SCAN height, length and mass. That leaves out the entropy and the number of equivalent hops, which can add two or more decades, and an error of 0.1 eV is 0.75 decades at 400 °C.", "one interstitial's passages over the highest saddle": {"100 °C": {"r²SCAN": -13.0, "PBEsol": -11.1, "RPBE": -12.4, "optB86b-vdW": -10.5}, "400 °C": {"r²SCAN": -1.6, "PBEsol": -0.5, "RPBE": -1.2, "optB86b-vdW": -0.2}, "800 °C": {"r²SCAN": 3.7, "PBEsol": 4.4, "RPBE": 3.9, "optB86b-vdW": 4.6}}}, "the lowest form, in r²SCAN": {"form": "The guest lies off the sites, 1.03 Å from the nearest. Empty or shared site: N (1.0 Å from the guest). An atom of N (3.1 Å from the guest) lies off the sites, 1.95 Å from an atom of V.", "guest's nearest atoms' distances, Å": {"V": [2.24, 2.24, 2.24, 2.69, 2.69, 2.69, 2.84, 2.84, 2.84]}, "guest's Bader charge, e": -1.38, "guest's Bader volume, Å³": 18.3, "guest's moment, μB": 0.0, "relaxation volume, Å³": 19.7, "atoms around the guest (x y z from it, Å)": "V -1.30 1.79 -0.33; V -0.90 -2.02 -0.33; V 2.20 0.23 -0.33; V 0.84 1.43 2.12; V -1.66 0.01 2.12; V 0.82 -1.44 2.12; V 0.80 1.41 -2.33; V -1.62 -0.01 -2.33; V 0.82 -1.40 -2.33; N -2.55 1.43 1.09; N 2.51 1.49 1.09; N 0.04 -2.92 1.09; N 0.00 0.00 3.15; N 0.00 2.89 -1.26; N -2.50 -1.44 -1.26; N 2.50 -1.44 -1.26; V 1.63 2.84 -0.11; V -3.28 -0.01 -0.11; V 1.65 -2.83 -0.11; N 0.00 0.00 -3.48"}, "the highest saddle, in r²SCAN": {"on a hop in which": "the guest moves 1.12 Å", "guest's nearest atoms' distances, Å": {"V": [2.18, 2.19, 2.5, 2.5, 2.51, 2.51], "N": [2.53, 2.53, 2.73, 2.73, 2.73, 2.73]}, "guest's Bader charge, e": -0.71, "guest's Bader volume, Å³": 15.0, "guest's moment, μB": 0.0, "relaxation volume, Å³": 15.8, "atoms around the guest (x y z from it, Å)": "V 0.69 -1.19 1.70; V -0.69 1.19 -1.70; V 2.07 -0.77 -1.18; V -0.37 -2.18 -1.18; V 0.37 2.18 1.18; V -2.07 0.77 1.18; N 1.26 -2.19 -0.02; N -1.27 2.19 0.02; N 1.21 0.71 -2.34; N 1.22 0.70 2.34; N -1.21 -0.71 2.34; N -1.22 -0.69 -2.34; V 2.77 0.67 1.13; V -1.97 -2.06 1.13; V 1.96 2.07 -1.13; V -2.77 -0.67 -1.13"}, "path": {"about": "Energies here are r²SCAN's with the quicker settings, over form A, which is the lowest with the final ones. These hops can be repeated without end, and each round advances the guest by 2.44 Å along [0 1 0] on average.", "forms": {"A": {"energy, eV": 0.0, "form": "The guest lies off the sites, 1.03 Å from the nearest. Empty or shared site: N (1.0 Å from the guest). An atom of N (3.1 Å from the guest) lies off the sites, 1.95 Å from an atom of V."}, "B": {"energy, eV": 1.36, "form": "The guest lies off the sites, 1.47 Å from the nearest. Empty or shared sites: V (1.5 Å from the guest), V (1.5 Å from the guest). An atom of V (2.2 Å from the guest) lies off the sites, 1.96 Å from an atom of N. An atom of V (2.2 Å from the guest) lies off the sites, 1.96 Å from an atom of N."}}, "hops": [{"from": "B", "to": "B", "in which": "the guest moves 1.12 Å", "top, eV": 1.83}, {"from": "B", "to": "B", "in which": "the guest moves 1.47 Å", "top, eV": 1.69}]}, "run_times": ["r²SCAN relaxation of the perfect supercell, in our DFT code (108 atoms): 55 s on 16 vCPUs (AMD EPYC).", "r²SCAN single points at the full cutoff, on the fine mesh with a search for lower electronic states, and on the coarse mesh, in our DFT code (108 atoms): 657 s on 16 vCPUs (AMD EPYC).", "single points in PBEsol, RPBE, optB86b-vdW, in our DFT code (108 atoms): 103 s on 8 vCPUs (AMD EPYC).", "relaxations of a reference crystal or molecule in each functional, in our DFT code, 8 runs (1 to 9 atoms): 8 to 49 s each on 8 vCPUs (AMD EPYC, Intel Xeon).", "a search for forms and paths with the learned potential PET-MAD-S 1.6, which only proposes structures (109 atoms): 1,113 s on 8 vCPUs (Intel Xeon).", "a stretch of the search for the lowest path, which is many r²SCAN relaxations and elastic bands, in our DFT code (109 atoms): 285 s on one H100.", "r²SCAN single points at the full cutoff, on the fine mesh with a search for lower electronic states, and on the coarse mesh, in our DFT code, 4 runs (109 atoms): 36 to 64 s each on one H100.", "single points in PBEsol, RPBE, optB86b-vdW, in our DFT code (109 atoms): 39 s on one H100."]}